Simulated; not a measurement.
{"material": "amorphous Si₁₃Ge₁₀Sb₁₀Te₃₄.₈S₃₂.₂", "family": "chalcogenide glasses", "design": {"Ge": 10, "As": 0, "Sb": 10, "Si": 13, "Ga": 0, "chalcogens": {"Te": 52, "S": 48}}, "nominal_atomic_percent": {"Si": 13, "Ge": 10, "Sb": 10, "Te": 34.84, "S": 32.16}, "method": "One small cell of this glass, which a learned potential quenched from the melt. r²SCAN-D3 in the DFT code relaxed the atoms without spin, in a cell whose volume the potential had set, and HSE06 was run on the result. A gap lies between a cell's highest filled and lowest empty levels at Γ. The gap without tail states leaves about four orbitals per hundred atoms out of each band. The formation energy is from the elements' crystals, with no correction. The quench is many orders of magnitude faster than any real melt's, and the glass has no hydrogen or pores, so a deposited film may be denser or lighter. This composition may crystallise or unmix when it is really melted. In tests r²SCAN-D3 lowered the potential's resting cells by 20 to 75 meV/atom, so the potential's structures are approximate.", "check_against_measurements": "None of these values has been checked against measurements.", "atoms_in_the_cell": {"Ge": 8, "S": 26, "Sb": 8, "Si": 11, "Te": 28}, "shows_crystalline_order": false, "formation_energy_ev_per_atom": -0.226, "r2scan_gap_ev": 0.702, "r2scan_gap_without_tail_states_ev": 1.395, "hse06_gap_ev": 1.067, "hse06_gap_without_tail_states_ev": 1.82, "relaxation": {"converged": true, "steps": 19, "energy_change_ev": -1.848, "largest_force_left_ev_per_angstrom": 0.056}, "structure_from_the_learned_potential": {"cubic_cell_side_angstrom": 13.85, "positions_angstrom": {"Ge": [[2.726, 8.468, 6.635], [4.118, 8.147, 2.724], [12.205, 2.36, 4.834], [10.086, 5.735, 5.397], [1.818, 2.281, 6.532], [12.72, 5.029, 12.295], [5.077, 11.183, 4.654], [5.315, 4.0, 8.726]], "S": [[3.157, 3.19, 8.771], [8.507, 6.395, 12.546], [10.958, 3.994, 13.551], [2.86, 10.271, 0.103], [4.924, 12.509, 6.453], [11.181, 8.061, 11.196], [11.567, 6.731, 6.756], [3.29, 11.588, 3.282], [7.937, 2.916, 12.373], [3.923, 2.304, 5.392], [8.427, 12.839, 12.533], [6.403, 2.073, 8.885], [10.106, 4.83, 10.208], [11.784, 13.281, 7.56], [5.199, 12.95, 0.724], [4.028, 2.946, 1.931], [4.448, 12.13, 11.328], [5.719, 9.618, 1.788], [2.486, 5.138, 3.798], [8.385, 7.604, 9.087], [8.291, 13.355, 7.455], [9.288, 10.92, 9.658], [5.423, 6.249, 2.205], [11.69, 11.417, 11.759], [1.849, 13.408, 13.37], [10.306, 10.823, 6.033]], "Sb": [[5.904, 7.863, 9.774], [1.217, 2.01, 13.764], [13.6, 5.576, 5.964], [9.612, 1.187, 13.057], [6.736, 0.189, 5.655], [9.744, 7.428, 1.748], [11.211, 10.925, 2.78], [4.164, 1.043, 9.543]], "Si": [[9.386, 4.449, 12.206], [9.489, 6.836, 10.682], [12.235, 11.292, 6.855], [3.909, 13.483, 12.929], [2.879, 3.037, 3.737], [4.046, 10.196, 12.163], [9.905, 12.398, 11.095], [11.131, 10.004, 10.266], [10.037, 12.974, 6.329], [3.705, 5.067, 2.028], [4.294, 11.146, 1.452]], "Te": [[8.549, 3.978, 6.61], [2.626, 8.81, 10.585], [13.152, 12.154, 1.183], [1.072, 13.837, 10.003], [6.146, 5.338, 6.654], [0.093, 2.733, 11.299], [0.167, 5.132, 0.86], [12.306, 8.339, 2.483], [5.103, 8.571, 5.36], [0.786, 1.546, 3.821], [10.286, 0.524, 4.24], [7.349, 12.09, 3.733], [1.661, 13.592, 7.376], [1.889, 6.31, 7.81], [5.312, 5.376, 10.918], [3.07, 10.402, 8.368], [6.243, 8.983, 12.354], [0.195, 11.416, 5.074], [9.242, 10.066, 0.924], [8.585, 7.576, 4.315], [12.741, 3.135, 7.319], [13.016, 9.692, 8.613], [0.877, 8.721, 4.786], [10.571, 0.898, 10.445], [2.617, 5.917, 13.742], [12.546, 0.974, 1.051], [11.455, 4.519, 3.476], [4.403, 1.984, 12.23]]}}, "structure_relaxed_by_dft": {"cubic_cell_side_angstrom": 13.85, "positions_angstrom": {"Ge": [[2.615, 8.655, 6.821], [4.119, 8.164, 2.982], [12.232, 2.14, 4.553], [10.283, 5.532, 5.184], [2.134, 3.109, 6.758], [12.742, 4.972, 11.759], [5.129, 11.308, 4.852], [5.621, 3.925, 8.479]], "S": [[3.374, 3.17, 8.762], [8.357, 6.494, 12.711], [11.068, 4.232, 13.206], [2.721, 10.239, 0.36], [4.917, 12.75, 6.551], [10.865, 8.33, 11.642], [11.765, 6.655, 6.435], [3.291, 11.569, 3.52], [7.924, 3.077, 12.384], [3.941, 2.772, 5.342], [8.78, 13.021, 12.831], [6.508, 1.923, 8.689], [9.843, 5.216, 10.128], [11.772, 13.023, 7.693], [4.977, 12.947, 0.863], [3.976, 3.045, 1.915], [4.527, 11.792, 11.446], [5.714, 9.625, 1.97], [2.095, 5.19, 3.454], [8.149, 8.13, 9.38], [8.475, 13.67, 7.41], [9.264, 11.176, 9.944], [5.392, 6.226, 2.475], [11.971, 11.578, 11.678], [1.754, 13.156, 12.968], [10.096, 10.744, 6.095]], "Sb": [[5.719, 7.799, 9.799], [1.196, 1.544, 0.069], [13.759, 5.266, 5.995], [9.786, 1.466, 13.04], [6.742, 0.383, 5.731], [10.039, 7.418, 1.701], [11.46, 10.692, 2.822], [4.201, 0.852, 9.393]], "Si": [[9.268, 4.644, 12.111], [9.257, 7.142, 10.871], [12.025, 11.008, 6.992], [3.878, 13.225, 12.896], [2.76, 3.165, 3.669], [3.706, 9.997, 12.306], [10.14, 12.636, 11.249], [11.034, 10.119, 10.466], [10.097, 12.873, 6.36], [3.656, 5.185, 1.937], [4.227, 11.094, 1.647]], "Te": [[9.121, 3.769, 6.689], [1.749, 9.265, 10.858], [13.456, 11.765, 1.194], [1.106, 0.391, 9.827], [6.462, 5.193, 6.423], [0.698, 2.757, 11.35], [0.276, 4.929, 0.259], [12.709, 8.17, 2.262], [5.134, 8.748, 5.67], [0.912, 1.344, 3.776], [10.6, 0.066, 4.07], [7.313, 12.191, 3.792], [1.125, 0.659, 6.972], [2.088, 6.24, 7.734], [5.533, 5.214, 10.714], [2.583, 10.604, 8.621], [5.604, 8.384, 12.59], [0.058, 11.298, 5.316], [9.347, 10.02, 1.006], [8.744, 7.379, 4.256], [12.048, 2.914, 7.05], [12.48, 9.213, 8.635], [0.811, 8.707, 4.917], [10.742, 1.076, 10.444], [2.738, 6.102, 13.633], [12.468, 0.466, 0.709], [11.511, 4.257, 3.203], [4.704, 1.576, 12.079]]}}, "run_times": ["a learned potential's quench at 0.5 K/ps in LAMMPS, 4 melts to a run, 4 runs (399 to 401 atoms): 6,942 to 7,009 s each on 4 vCPUs (AMD EPYC).", "a learned potential's quench of 6 small cells in LAMMPS (80 atoms): 204 s on 4 vCPUs (AMD EPYC).", "r²SCAN-D3 relaxation, 6 runs (79 to 81 atoms): 188 to 677 s each on 16 vCPUs (AMD EPYC, Intel Xeon).", "r²SCAN-D3 single point, 6 runs (79 to 81 atoms): 18 to 55 s each on 16 vCPUs (Intel Xeon).", "HSE06 single point, 6 runs (79 to 81 atoms): 104 to 221 s each on 16 vCPUs (AMD EPYC, Intel Xeon)."]}